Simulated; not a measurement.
{"series": "Adsorption of GeH4 on wurtzite ZnO(10-10)", "what_changes": "how the surface is ended", "about": "These values are gathered from the members' own records, and the series may have further members that aren't given here. A pair of members is compared in the methods that have both. The methods disagree on it if two put it in opposite orders, each by more than any stated margin, and it's otherwise too close to tell if one is within that margin. Signs are counted likewise. A percentage is null where the mean size is within the margin. Agreement between methods doesn't show that they're right.", "quantities": [{"quantity": "adsorption energy, in eV", "methods_and_checks": ["Plane-wave PAW DFT, with one adsorbate in a periodic slab's cell. A learned potential proposed the poses, r²SCAN+rVV10 relaxed the best, and the other functionals took its lowest structure, which they relaxed again on metals and left as it was elsewhere, so another form may be lower in them. Each value is for the lowest structure found in which the adsorbate stays whole, counted from the clean slab and the free adsorbate, and is negative for binding. A member that reacted in every start, or in effect in its lowest structure, is missing. Reactions weren't searched for and no barrier was calculated, so a member with no remark on a lower product may be only metastable too. Members can also differ in their cell, as each one's coverage shows, and unlike surfaces in their slab's thickness and in how fully they're ended."], "members": [{"member": "bare wurtzite ZnO(10-10)", "note": "0.7 per nm²; H partly bonded to the surface's Zn at 2.04 Å; the search also met a lower product of a reaction, at -0.98 eV in r²SCAN+rVV10; its class is unchecked against measurements", "r²SCAN+rVV10": -0.54, "rev-vdW-DF2": -0.43, "RPBE-D3": -0.53, "HSE06-D3": -0.54, "ωB97M-V": -0.47}, {"member": "fluorinated wurtzite ZnO(10-10), with 11.9 F per nm²", "note": "0.7 per nm²; H partly bonded to the surface's Zn at 2.04 Å; counted from a metastable form of the clean slab; its class is unchecked against measurements", "r²SCAN+rVV10": -0.38, "rev-vdW-DF2": -0.24, "RPBE-D3": -0.29, "HSE06-D3": -0.35, "ωB97M-V": -0.33}, {"member": "hydroxylated wurtzite ZnO(10-10), with 3.0 terminal OH, 3.0 bridging OH and 3.0 H₂O per nm²", "note": "0.7 per nm²; no bond to the surface; its class is unchecked against measurements", "r²SCAN+rVV10": -0.32, "rev-vdW-DF2": -0.24, "RPBE-D3": -0.33, "HSE06-D3": -0.34, "ωB97M-V": -0.32}], "agreement": {"margin": 0.05, "all methods": {"on_each_member's_sign": {"agree": 3, "disagree": 0}, "on_each_pair's_order": {"agree": 2, "disagree": 0, "too_close_to_tell": 1}}, "rev-vdW-DF2 against r²SCAN+rVV10": {"on_each_member's_sign": {"agree": 3, "disagree": 0}, "on_each_pair's_order": {"agree": 2, "disagree": 0, "too_close_to_tell": 1}, "mean_difference": 0.11, "mean_absolute_difference_as_percent_of_the_mean_size": 26.6, "mean_absolute_difference_in_changes_between_members_as_percent_of_their_mean_size": 27.3}, "RPBE-D3 against r²SCAN+rVV10": {"on_each_member's_sign": {"agree": 3, "disagree": 0}, "on_each_pair's_order": {"agree": 2, "disagree": 0, "too_close_to_tell": 1}, "mean_difference": 0.03, "mean_absolute_difference_as_percent_of_the_mean_size": 8.9, "mean_absolute_difference_in_changes_between_members_as_percent_of_their_mean_size": 45.5}, "HSE06-D3 against r²SCAN+rVV10": {"on_each_member's_sign": {"agree": 3, "disagree": 0}, "on_each_pair's_order": {"agree": 2, "disagree": 0, "too_close_to_tell": 1}, "mean_difference": 0.00333, "mean_absolute_difference_as_percent_of_the_mean_size": 4.0, "mean_absolute_difference_in_changes_between_members_as_percent_of_their_mean_size": 22.7}, "ωB97M-V against r²SCAN+rVV10": {"on_each_member's_sign": {"agree": 3, "disagree": 0}, "on_each_pair's_order": {"agree": 2, "disagree": 0, "too_close_to_tell": 1}, "mean_difference": 0.04, "mean_absolute_difference_as_percent_of_the_mean_size": 9.7, "mean_absolute_difference_in_changes_between_members_as_percent_of_their_mean_size": 31.8}}}]}